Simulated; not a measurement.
{"material": "F-43m InAs(111)A on R-3m Bi₂Se₃(0001)", "family": "junctions of semiconductors and insulators", "design": {"substrate": "Bi2Se3", "film": "InAs", "fit": 1}, "method": "One abrupt interface between two stoichiometric slabs in vacuum, at 0 K, with the film strained to the substrate. Indices are on the axes of each space group's standard setting. Each crystal was relaxed beforehand in r²SCAN+rVV10 in VASP. The learned potential PET-MAD ranked its faces and endings, and with D3 chose the arrangement, and but for magnetic metals and some other magnets set the film's thinning and inner displacements and each slab's far face, which DFT holds as they are. r²SCAN+rVV10 in our DFT code (PAW, 480 eV, dipole correction) relaxed up to 6 Å on each side of the interface, and the same atoms of each slab alone, for up to three pairs of endings. The values are those of the pair with the highest work of separation less the cost of its two cuts, which is the potential's less what the bare slabs gain in DFT. Band edges are those of the unstrained bulk crystals in HSE06, plus any spin–orbit shift, lined up by the atoms' potentials in each slab's middle, and followed to the interface along any field there. The spin–orbit shifts of Bi₂Se₃ and InAs are HSE06's own, on that build. They're how far the whole zone's edges move, against the mean potential, when the coupling is turned on. A bare slab's levels follow its field only until a band edge reaches the Fermi level, but the dipole follows it all the way, as the joined cell's levels do.", "check_against_measurements": {"summary": "The valence offsets were compared with published measurements on 103 pairs, whatever face was measured, and the conduction offsets on 40, many of them derived from measured gaps. They were 0.91 and 0.93 eV off (root mean square). Half of the valence offsets were within 0.38 eV, but 19 missed by over 1 eV, and the worst by 3.9 eV. Sorted afterwards, those with a face that is said to be made neutral by a partly filled plane, or with a warning of a field, did no better than predicting no change, and those with a gap of over 6 eV were about 1.2 eV off. The work and the dipole are unchecked. About a fifth of the library was added after this comparison: most of its magnets, ordered alloys and semimetals, every crystal of over 24 atoms, and those with Pr, Nd or a noble gas.", "properties": {"valence offset": {"bar": "missed, with a mean error in a change of 0.92 eV, against a bar of 0.35 and 1.76 for predicting no change", "least_change_taken_as_resolved": "0.95 eV"}, "conduction offset": {"bar": "missed, with a mean error in a change of 0.70 eV, against a bar of 0.35 and 1.42 for predicting no change", "least_change_taken_as_resolved": "0.95 eV"}}}, "known_limit": "Our DFT code often warns that a k-mesh, which is shifted off Γ, lacks the crystal's symmetry. For 107 bulk crystals with that warning, the HSE06 gaps were within 0.1 eV of VASP's. Its effect on the slabs is untested.", "warnings": ["Nothing tests how far the two crystals would react in time, or whether this interface could be grown. Other faces, endings or oxygen contents can give very different values."], "caution": "Some of these results are doubtful; see the notes after them.", "substrate": {"formula": "Bi2Se3", "space_group": "R-3m", "lattice_lengths_A": [4.148, 4.148, 29.205], "face": "(0001)", "cells_in_the_ending": 1, "outer_planes_before_relaxing": "Se, Bi at 1.6 Å", "on_the_relaxed_bare_face": "each element's outermost atom lies at a depth of 0.0 Å for Se and 1.6 Å for Bi", "hse06_gap_eV": null, "r2scan_rvv10_gap_without_spin_orbit_coupling_eV": 0.57, "spin_orbit_coupling_included": true, "bare_ionisation_energy_eV": null, "bare_electron_affinity_eV": null}, "film": {"formula": "InAs", "space_group": "F-43m", "lattice_lengths_A": [6.088, 6.088, 6.088], "face": "(111)A", "cells_in_the_ending": 4, "outer_planes_before_relaxing": "In₃, As₄ at 0.9 Å", "on_the_relaxed_bare_face": "each element's outermost atom lies at a depth of 0.0 Å for In and 0.1 Å for As", "note": "The lattice lengths are the unstrained crystal's, and the bare levels the strained film's.", "hse06_gap_eV": 0.27, "r2scan_rvv10_gap_without_spin_orbit_coupling_eV": 0.12, "spin_orbit_coupling_included": true, "bare_ionisation_energy_eV": 4.26, "bare_electron_affinity_eV": 3.98}, "fit": "4 cells of InAs(111)A on 4 of Bi₂Se₃(0001), with [1-10] along [1-210], in 59.6 Å² and 116 atoms; the film is strained by −3.6% and −3.6% in the plane and +2.5% along its normal", "values": {"valence_offset_eV": null, "conduction_offset_eV": null, "work_of_separation_J_per_m2": 0.45, "shortest_distance_across_A": 2.95, "interface_dipole_eV": null, "alignment": null}, "standard_errors": {"valence_offset_eV": null, "conduction_offset_eV": null, "interface_dipole_eV": null}, "definitions": {"valence_offset_eV": "The film's valence edge less the substrate's.", "conduction_offset_eV": "The film's conduction edge less the substrate's.", "work_of_separation_J_per_m2": "The energy to part the interface into two relaxed slabs, with the film still strained.", "shortest_distance_across_A": "The shortest distance between an atom of the substrate and one of the film.", "interface_dipole_eV": "How far joining raises the film's levels against the substrate's, from where a common vacuum level puts them.", "standard_errors": "Rough allowances for tied endings, a field in a slab, charge in r²SCAN's bands or a semimetal's gap on the k-mesh. They aren't statistical, and leave out the method's own error."}, "search": ["the learned potential PET-MAD, with D3's dispersion, relaxed 32 placings of 2 pairs of endings, and has a work of separation of 0.53 J/m² for this one", "Bi₂Se₃ ends, before relaxing and in one cell of its face, in Se, Bi at 1.6 Å", "InAs(111)A is made neutral by a partly filled outer plane, and ends, before relaxing and in 4 cells of its face, in In₃, As₄ at 0.9 Å"], "other_endings": null, "bonding": "shortest distance across 2.95 Å (In–Se, the film's atom first); contacts within 1.17 times their covalent radii and 0.7 Å of both atoms' shortest: In–Se 5.0 per nm² at 2.95–2.97 Å", "structure": {"cell_A": [[8.295, 0.0, 0.0], [-4.148, 7.184, 0.0], [0.0, 0.0, 67.2]], "symbols": "Se Bi Se Bi Se Se Bi Se Bi Se Se Bi Se Bi Se Se Bi Se Bi Se Se Bi Se Bi Se Se Bi Se Bi Se Se Bi Se Bi Se Se Bi Se Bi Se Se Bi Se Bi Se Se Bi Se Bi Se Se Bi Se Bi Se Se Bi Se Bi Se In As As As As In In In In As As As As In In In In As As As As In In In In As As As As In In In In As As As As In In In In As As As As In In In In As As As As In In In", "substrate_atoms": 60, "positions_from_the_learned_potential_A": [[2.08, 3.6, 7.2], [2.08, 1.2, 8.74], [0.01, 2.4, 10.67], [-0.0, 0.0, 12.59], [2.07, 1.2, 14.15], [-0.0, 2.39, 16.9], [-0.0, 0.0, 18.46], [2.07, 1.2, 20.39], [-0.0, 2.39, 22.33], [0.0, 0.0, 23.89], [2.07, 1.2, 26.63], [-0.0, 2.39, 28.19], [0.0, 0.0, 30.15], [2.06, 1.19, 32.05], [-0.01, 2.4, 33.58], [4.16, 0.01, 7.2], [0.01, 4.8, 8.74], [-2.07, 5.99, 10.67], [-2.07, 3.59, 12.59], [0.0, 4.79, 14.15], [-2.07, 5.99, 16.9], [-2.07, 3.59, 18.46], [-0.0, 4.79, 20.39], [-2.07, 5.99, 22.33], [-2.07, 3.59, 23.89], [-0.0, 4.79, 26.63], [-2.07, 5.99, 28.19], [6.22, 3.59, 30.13], [0.03, 4.8, 32.04], [-2.08, 5.97, 33.58], [-2.07, 3.6, 7.2], [6.23, 1.2, 8.74], [4.15, 2.4, 10.67], [4.15, 0.0, 12.59], [6.22, 1.2, 14.15], [4.15, 2.39, 16.9], [4.15, 0.0, 18.46], [6.22, 1.2, 20.39], [4.15, 2.39, 22.33], [4.15, 0.0, 23.89], [6.22, 1.2, 26.63], [4.15, 2.39, 28.19], [4.14, 0.0, 30.15], [6.21, 1.15, 32.04], [4.15, 2.4, 33.58], [0.01, 0.01, 7.2], [4.15, 4.8, 8.74], [2.08, 5.99, 10.67], [2.07, 3.59, 12.59], [4.15, 4.79, 14.15], [2.07, 5.99, 16.9], [2.07, 3.59, 18.46], [4.15, 4.79, 20.39], [2.07, 5.99, 22.33], [2.07, 3.59, 23.89], [4.15, 4.79, 26.63], [2.07, 5.99, 28.19], [2.07, 3.58, 30.15], [4.1, 4.81, 32.04], [2.07, 5.98, 33.63], [4.13, 2.4, 60.0], [6.14, 1.24, 58.45], [2.15, 1.24, 58.43], [-0.01, 4.79, 58.88], [4.14, 4.7, 58.44], [1.94, 5.92, 57.61], [-1.96, 5.91, 57.61], [-0.01, 2.54, 57.61], [4.15, 2.4, 57.1], [2.07, 5.99, 54.92], [-2.08, 5.99, 54.92], [-0.01, 2.4, 54.92], [4.14, 2.4, 54.61], [2.07, 3.6, 53.88], [6.21, 3.6, 53.88], [8.29, 0.01, 53.88], [4.14, 0.01, 53.88], [2.07, 3.6, 51.25], [6.21, 3.6, 51.25], [8.29, 0.01, 51.25], [4.14, 0.01, 51.25], [2.07, 1.2, 50.28], [6.21, 1.2, 50.28], [4.14, 4.8, 50.28], [-0.01, 4.8, 50.28], [2.07, 1.2, 47.65], [6.21, 1.2, 47.65], [4.14, 4.8, 47.65], [-0.01, 4.8, 47.65], [-2.08, 5.99, 46.67], [2.07, 5.99, 46.67], [4.14, 2.4, 46.67], [-0.01, 2.4, 46.67], [-2.08, 5.99, 44.05], [2.07, 5.99, 44.05], [4.14, 2.4, 44.05], [-0.01, 2.4, 44.05], [6.21, 3.6, 43.07], [2.07, 3.6, 43.07], [4.14, 0.01, 43.07], [8.29, 0.01, 43.07], [-2.08, 3.6, 40.43], [2.07, 3.62, 40.47], [0.01, 7.18, 40.48], [4.13, 7.18, 40.48], [6.22, 1.19, 39.42], [2.07, 1.2, 39.55], [0.01, 4.8, 39.42], [4.14, 4.8, 39.42], [6.22, 0.79, 36.81], [2.07, 1.21, 36.94], [0.36, 5.01, 36.81], [3.78, 5.01, 36.81], [-2.08, 5.82, 36.51], [-0.16, 2.49, 36.52], [4.3, 2.5, 36.51]], "relaxed_positions_A": [[2.08, 3.6, 7.2], [2.08, 1.2, 8.74], [0.01, 2.4, 10.67], [0.0, 0.0, 12.59], [2.07, 1.2, 14.15], [0.0, 2.39, 16.9], [0.0, 0.0, 18.46], [2.07, 1.2, 20.39], [0.0, 2.39, 22.33], [0.0, 0.0, 23.89], [2.07, 1.2, 26.63], [0.0, 2.39, 28.19], [-0.01, 0.01, 30.16], [2.07, 1.2, 32.04], [-0.01, 2.4, 33.59], [4.16, 0.01, 7.2], [0.01, 4.8, 8.74], [-2.07, 5.99, 10.67], [-2.07, 3.59, 12.59], [0.0, 4.79, 14.15], [-2.07, 5.99, 16.9], [-2.07, 3.59, 18.46], [0.0, 4.79, 20.39], [-2.07, 5.99, 22.33], [-2.07, 3.59, 23.89], [0.0, 4.79, 26.63], [-2.07, 5.99, 28.19], [6.21, 3.59, 30.13], [0.02, 4.81, 32.04], [-2.09, 5.99, 33.59], [-2.07, 3.6, 7.2], [6.23, 1.2, 8.74], [4.15, 2.4, 10.67], [4.15, 0.0, 12.59], [6.22, 1.2, 14.15], [4.15, 2.39, 16.9], [4.15, 0.0, 18.46], [6.22, 1.2, 20.39], [4.15, 2.39, 22.33], [4.15, 0.0, 23.89], [6.22, 1.2, 26.63], [4.15, 2.39, 28.19], [4.14, 0.01, 30.16], [6.21, 1.17, 32.04], [4.14, 2.4, 33.59], [0.01, 0.01, 7.2], [4.15, 4.8, 8.74], [2.08, 5.99, 10.67], [2.07, 3.59, 12.59], [4.15, 4.79, 14.15], [2.07, 5.99, 16.9], [2.07, 3.59, 18.46], [4.15, 4.79, 20.39], [2.07, 5.99, 22.33], [2.07, 3.59, 23.89], [4.15, 4.79, 26.63], [2.07, 5.99, 28.19], [2.06, 3.59, 30.16], [4.11, 4.81, 32.04], [2.06, 5.99, 33.63], [4.15, 2.39, 60.02], [6.16, 1.23, 58.46], [2.17, 1.23, 58.44], [0.01, 4.78, 58.89], [4.15, 4.69, 58.46], [1.96, 5.91, 57.62], [-1.94, 5.9, 57.63], [0.01, 2.53, 57.63], [4.17, 2.39, 57.12], [2.08, 5.98, 54.93], [-2.06, 5.98, 54.93], [0.01, 2.39, 54.93], [4.16, 2.39, 54.63], [2.09, 3.59, 53.89], [6.23, 3.59, 53.89], [8.31, -0.0, 53.89], [4.16, -0.0, 53.89], [2.09, 3.59, 51.27], [6.23, 3.59, 51.27], [8.31, -0.0, 51.27], [4.16, -0.0, 51.27], [2.09, 1.2, 50.29], [6.23, 1.2, 50.29], [4.16, 4.79, 50.29], [0.01, 4.79, 50.29], [2.09, 1.2, 47.66], [6.23, 1.2, 47.66], [4.16, 4.79, 47.66], [0.01, 4.79, 47.66], [-2.06, 5.98, 46.69], [2.09, 5.98, 46.69], [4.16, 2.39, 46.69], [0.01, 2.39, 46.69], [-2.06, 5.99, 44.06], [2.09, 5.99, 44.06], [4.16, 2.39, 44.06], [0.01, 2.39, 44.06], [6.23, 3.59, 43.09], [2.09, 3.59, 43.09], [4.16, -0.0, 43.09], [8.31, -0.0, 43.09], [-2.09, 3.61, 40.44], [2.07, 3.61, 40.48], [0.02, 7.18, 40.48], [4.13, 7.19, 40.48], [6.23, 1.19, 39.43], [2.09, 1.2, 39.55], [0.01, 4.79, 39.43], [4.12, 4.81, 39.42], [6.24, 0.8, 36.81], [2.1, 1.19, 36.92], [0.36, 4.98, 36.81], [3.72, 5.04, 36.8], [-2.09, 5.78, 36.55], [-0.12, 2.47, 36.54], [4.33, 2.53, 36.55]], "largest_force_eV_per_A": 0.053}, "notes_on_the_results": {"warnings": ["The slab of Bi₂Se₃ carries a field. The values are less sure for that.", "Over the whole zone, and with spin–orbit coupling, HSE06 leaves Bi₂Se₃ next to no gap, so it has no band edges to line up.", "Alone, the slab of InAs has states deep in its gap, as a face that isn't fully reconstructed does. Its bare levels, the dipole and the work may therefore be far from a real surface's, and so may the line-up where the crystals hardly bond.", "The comparison with measurements had no search of the whole zone, and took every spin–orbit shift from r²SCAN, so it doesn't test how the edges of InAs are found here."], "why_null": "Values of valence_offset_eV, conduction_offset_eV, interface_dipole_eV, alignment, other_endings, hse06_gap_eV, bare_ionisation_energy_eV and bare_electron_affinity_eV that aren't known to be sound are left out."}, "run_times": ["structure search with the learned potential PET-MAD and D3 (116 atoms): 207 s on 16 vCPUs (Intel Xeon).", "r²SCAN+rVV10 potentials and edges of a bulk crystal in our DFT code, 2 runs (2 to 5 atoms): 4 to 10 s each on 16 vCPUs (AMD EPYC, Intel Xeon).", "HSE06 band edges of a bulk crystal in our DFT code, 2 runs (2 to 5 atoms): 6 to 9 s each on 16 vCPUs (AMD EPYC).", "r²SCAN+rVV10 relaxation of a slab in our DFT code, 5 runs (56 to 116 atoms): 35 to 1,026 s each on 16 vCPUs (AMD EPYC, Intel Xeon).", "r²SCAN+rVV10 single point of a slab in our DFT code, 5 runs (56 to 116 atoms): 38 to 603 s each on 16 vCPUs (AMD EPYC, Intel Xeon).", "HSE06 band edges of Bi₂Se₃, at listed points and over the zone, in our DFT code (5 atoms): 15 s on 16 vCPUs (AMD EPYC).", "HSE06 band edges of Bi₂Se₃ over the zone, without and with spin–orbit coupling, each started from r²SCAN, in our DFT code (5 atoms): 351 s on 16 vCPUs (Intel Xeon).", "HSE06 band edges of InAs, at listed points and over the zone, in our DFT code (2 atoms): 9 s on 16 vCPUs (AMD EPYC).", "HSE06 band edges of InAs over the zone, without and with spin–orbit coupling, each started from r²SCAN, in our DFT code (2 atoms): 99 s on 16 vCPUs (Intel Xeon)."]}